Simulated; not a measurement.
{"formula": "K2Li2TiS4", "space_group": "P4_2/mcm", "property": "orbital make-up of the electronic states", "method": {"name": "r²SCAN, with Löwdin's projections of the states", "program": "our DFT code", "known_error": "In our tests on 61 crystals, our DFT code and VASP agreed within 0.05 eV on a centre and 1 point on a share nine times in ten, but another choice of orbitals often changes a share by 10 to 60% of itself, and typically moves a centre by 0.1 eV, or by 0.3 for an early metal's d and 0.7 for a metal's p."}, "notes": ["Our DFT code projects the states on free atoms' orbitals, made orthogonal by Löwdin's method, and our own script averages over energy, so counts and shares are approximate.", "A shell's centre is the mean energy of the middle 80% of its filled states, over all its element's atoms, and its marks are the means around their 10% and 90% points. Its count includes its share of the bonds, so a formally empty shell has one too.", "Energies are from the valence-band top, and states are counted down to −17 eV. A shell may have gaps between its marks, so its centre is a mean and needn't be a level. Weight in a distant band can pull a mark far out, and the centre too.", "The shares of the highest filled and the lowest empty state are means over any states that are degenerate with them. Those within 0.3 eV can differ, since a flatter band nearby can outweigh that state.", "The rest of the states lies in shells that aren't named, such as most elements' outer s, or in no orbital, as between the atoms. Most metals' empty p shells aren't projected on, so their neighbours' counts and shares take in part of that weight.", "The remaining notes are on the crystal's structure and ground state.", "The gap in r²SCAN is typically 20 to 30% too narrow, by our tests."], "structure": {"cell": {"a": 5.827, "c": 12.797}, "sites": [["K", "4i", 0.2584, 0.2584, 0], ["Li", "4e", 0, 0.5, 0.25], ["Ti", "2b", 0, 0, 0.25], ["S", "8o", 0.2248, 0.2248, 0.3507]], "relaxed_in": "r²SCAN", "starting_structure": "a guess, made by putting other elements into another crystal's structure, and relaxing or resizing it with learned potentials"}, "values": {"filled_shells": {"K 3p": {"electrons_per_atom": 6.0, "centre_eV": -13.4, "lower_mark_eV": -13.5, "upper_mark_eV": -13.3}, "Ti 3d": {"electrons_per_atom": 2.7, "centre_eV": null, "lower_mark_eV": null, "upper_mark_eV": -1.5}, "S 3p": {"electrons_per_atom": 5.0, "centre_eV": -1.71, "lower_mark_eV": -2.6, "upper_mark_eV": -0.6}}, "shares_within_0.3_eV_of_the_valence_band_top_percent": {"S 3p": 98, "Ti 3d": 1, "the rest": 2}, "shares_within_0.3_eV_of_the_conduction_band_bottom_percent": {"Ti 3d": 74, "S 3p": 17, "the rest": 10}, "shares_of_the_highest_filled_state_percent": {"S 3p": 99, "the rest": 1}, "shares_of_the_lowest_empty_state_percent": {"Ti 3d": 70, "S 3p": 14, "the rest": 16}}, "ground_state": {"method": "r²SCAN", "program": "our DFT code", "energy_above_hull_meV_per_atom": 0, "magnetic_order": "none"}, "notes_on_the_results": {"notes": ["Part of Ti 3d lies far down, among the s bands, which pull its lower mark down to −6.0 eV, and can pull its centre too, which comes out at −1.98 eV, so neither is given as a value.", "The highest energy at which K 3p holds most of the states is −13.27 eV, and the next band begins 1.30 eV above that."]}, "run_times": {"this_property": ["Our DFT code, r²SCAN single point with density of states (18 atoms, 75 k-points, 500-point k-mesh for the density of states): 15 s on 16 vCPUs (AMD EPYC)."]}}